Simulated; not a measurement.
{"formula": "PtZnSi", "space_group": "Pnma", "property": "Bader charges", "method": {"name": "r²SCAN, with Bader's analysis of the density", "program": "our DFT code", "known_error": "In our tests on over 100 crystals, our DFT code's and VASP's mean charges of an element differed by 0.01 e in the median, and by about 0.3 e at most, in perchlorates, where our DFT code's match a calculation with all the electrons."}, "notes": ["A Bader charge is not an oxidation state: in a salt it's usually smaller, and in an alloy it also counts how the atoms share the space.", "Our own script averages the atoms' charges, and gives any maximum of the density on a bond between two like atoms of a non-metal or metalloid to those atoms.", "Electrons between the atoms, as in an electride, count as an atom's unless the density has a maximum there.", "The values leave out spin–orbit coupling."], "caution": "The crystal's structure or ground state is in some doubt; see the notes after the results.", "values": {"mean_charges_e": {"Pt": -1.52, "Zn": 0.48, "Si": 1.04}, "mean_basin_volumes_Å3": {"Pt": 22.6, "Zn": 12.6, "Si": 12.1}}, "structure": {"cell": {"a": 8.504, "b": 3.802, "c": 5.863}, "sites": [["Pt", "4c", 0.1088, 0.25, 0.1703], ["Zn", "4c", 0.3958, 0.25, 0.9908], ["Si", "4c", 0.3272, 0.25, 0.4274]], "relaxed_in": "r²SCAN", "starting_structure": "a guess, made by putting other elements into another crystal's structure, and relaxing or resizing it with learned potentials"}, "ground_state": {"method": "r²SCAN", "program": "our DFT code", "energy_above_hull_meV_per_atom": 0, "magnetic_order": "none"}, "notes_on_the_results": {"notes": ["The remaining notes are on the crystal's structure and ground state.", "Learned potentials relaxed some other structures of this formula and put them higher, and DFT didn't calculate them, so one may still be lower."]}, "run_times": {"this_property": ["Our DFT code, r²SCAN single point with Bader charges (12 atoms, 432 k-points): 34 s on 4 vCPUs (AMD EPYC)."]}}